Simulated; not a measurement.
{"series": "Adsorption of OHx on chlorinated rutile TiO₂(110), with 2.6 terminal Cl and 2.6 bridging Cl per nm²", "what_changes": "the number of H", "about": "These values are gathered from the members' own records, and the series may have further members that aren't given here. A pair of members is compared in the methods that have both. The methods disagree on it if two put it in opposite orders, each by more than any stated margin, and it's otherwise too close to tell if one is within that margin. Signs are counted likewise. A percentage is null where the mean size is within the margin. Agreement between methods doesn't show that they're right.", "quantities": [{"quantity": "adsorption energy, in eV", "methods_and_checks": ["Plane-wave PAW DFT, with one adsorbate in a periodic slab's cell. A learned potential proposed the poses, r²SCAN+rVV10 relaxed the best, and the other functionals took its lowest structure, which they relaxed again on metals and left as it was elsewhere, so another form may be lower in them. Each value is for the lowest structure found in which the adsorbate stays whole, counted from the clean slab and the free adsorbate, and is negative for binding. A member that reacted in every start, or in effect in its lowest structure, is missing. Reactions weren't searched for and no barrier was calculated, so a member with no remark on a lower product may be only metastable too. Members can also differ in their cell, as each one's coverage shows, and unlike surfaces in their slab's thickness and in how fully they're ended."], "members": [{"member": "O", "note": "0.9 per nm²; O bonded to the surface's Ti at 1.79 Å, with 3 Ti–Cl bonds of the slab opened, reaching below the outermost atoms; its class is unchecked against measurements", "r²SCAN+rVV10": -3.02, "rev-vdW-DF2": -3.46, "RPBE-D3": -3.12, "HSE06-D3": -2.9, "ωB97M-V": -3.09}, {"member": "OH", "note": "0.9 per nm²; O bonded to the surface's Ti at 1.96 Å, hydrogen-bonded, with 2 Ti–Cl bonds of the slab opened, reaching below the outermost atoms; its class is unchecked against measurements", "r²SCAN+rVV10": -2.39, "rev-vdW-DF2": -2.53, "RPBE-D3": -2.08, "HSE06-D3": -2.19, "ωB97M-V": -2.18}, {"member": "H2O", "note": "0.9 per nm²; O bonded to the surface's Ti at 2.15 Å, hydrogen-bonded; its class is unchecked against measurements", "r²SCAN+rVV10": -1.34, "rev-vdW-DF2": -1.14, "RPBE-D3": -1.02, "HSE06-D3": -1.28, "ωB97M-V": -1.32}], "agreement": {"margin": 0.05, "all methods": {"on_each_member's_sign": {"agree": 3, "disagree": 0}, "on_each_pair's_order": {"agree": 3, "disagree": 0}}, "rev-vdW-DF2 against r²SCAN+rVV10": {"on_each_member's_sign": {"agree": 3, "disagree": 0}, "on_each_pair's_order": {"agree": 3, "disagree": 0}, "mean_difference": -0.127, "mean_absolute_difference_as_percent_of_the_mean_size": 11.6, "mean_absolute_difference_in_changes_between_members_as_percent_of_their_mean_size": 38.1}, "RPBE-D3 against r²SCAN+rVV10": {"on_each_member's_sign": {"agree": 3, "disagree": 0}, "on_each_pair's_order": {"agree": 3, "disagree": 0}, "mean_difference": 0.177, "mean_absolute_difference_as_percent_of_the_mean_size": 10.8, "mean_absolute_difference_in_changes_between_members_as_percent_of_their_mean_size": 25.0}, "HSE06-D3 against r²SCAN+rVV10": {"on_each_member's_sign": {"agree": 3, "disagree": 0}, "on_each_pair's_order": {"agree": 3, "disagree": 0}, "mean_difference": 0.127, "mean_absolute_difference_as_percent_of_the_mean_size": 5.6, "mean_absolute_difference_in_changes_between_members_as_percent_of_their_mean_size": 8.3}, "ωB97M-V against r²SCAN+rVV10": {"on_each_member's_sign": {"agree": 3, "disagree": 0}, "on_each_pair's_order": {"agree": 3, "disagree": 0}, "mean_difference": 0.0533, "mean_absolute_difference_as_percent_of_the_mean_size": 4.4, "mean_absolute_difference_in_changes_between_members_as_percent_of_their_mean_size": 16.7}}}]}